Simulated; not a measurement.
{"series": "Ordered monolayers: R–C≡CH → RCC* + ½ H₂; bare RuAl(110); 3.19 molecules per nm²", "what_changes": "the tail", "about": "These values are gathered from the members' own records, and the series may have further members that aren't given here. A pair of members is compared in the methods that have both. The methods disagree on it if two put it in opposite orders, each by more than any stated margin, and it's otherwise too close to tell if one is within that margin. Signs are counted likewise. A percentage is null where the mean size is within the margin. Agreement between methods doesn't show that they're right.", "quantities": [{"quantity": "the energy of the equation, per molecule, in eV", "methods_and_checks": ["Plane-wave PAW DFT in VASP 6.6.1, at 0 K with no vibrations. rev-vdW-DF2 relaxed the structures, and r²SCAN+rVV10, optB88-vdW and BEEF-vdW are single points on those. These calculations missed our marks against measured monolayers, as their changes of work function are off by 69 to 87%, mostly too negative, and their energies are unchecked. A second, harder search of 55 random layers found a packing over 0.1 eV lower for 3 of them, by up to 0.3 eV (16%). It moved their changes of work function, which depend strongly on the packing, by about 0.14 eV (12%) on average, and by up to 1.6 eV."], "members": [{"member": "R = butyl", "rev-vdW-DF2": -2.5, "r²SCAN+rVV10": -2.71, "optB88-vdW": -2.45, "BEEF-vdW": -1.91}, {"member": "R = phenyl", "note": "A ring has leant over, and binds the metal through its own carbons, so its values are unlike an upright layer's, which in BEEF-vdW is often the lower.", "rev-vdW-DF2": -2.66, "r²SCAN+rVV10": -2.91, "optB88-vdW": -2.43, "BEEF-vdW": -1.74}, {"member": "R = octyl", "rev-vdW-DF2": -2.69, "r²SCAN+rVV10": -2.85, "optB88-vdW": -2.77, "BEEF-vdW": -2.05}, {"member": "R = 1H,1H,2H,2H-perfluorodecyl", "rev-vdW-DF2": -2.86, "r²SCAN+rVV10": -3.24, "optB88-vdW": -3.19, "BEEF-vdW": -2.56}, {"member": "R = dodecyl", "rev-vdW-DF2": -3.08, "r²SCAN+rVV10": -3.3, "optB88-vdW": -3.3, "BEEF-vdW": -2.34}, {"member": "R = octadecyl", "rev-vdW-DF2": -3.59, "r²SCAN+rVV10": -3.8, "optB88-vdW": -4.04, "BEEF-vdW": -2.6}], "agreement": {"margin": 0.1, "all methods": {"on_each_member's_sign": {"agree": 6, "disagree": 0}, "on_each_pair's_order": {"agree": 11, "disagree": 2, "too_close_to_tell": 2}}, "r²SCAN+rVV10 against rev-vdW-DF2": {"on_each_member's_sign": {"agree": 6, "disagree": 0}, "on_each_pair's_order": {"agree": 13, "disagree": 0, "too_close_to_tell": 2}, "mean_difference": -0.238, "mean_absolute_difference_as_percent_of_the_mean_size": 8.2, "mean_absolute_difference_in_changes_between_members_as_percent_of_their_mean_size": 17.9}, "optB88-vdW against rev-vdW-DF2": {"on_each_member's_sign": {"agree": 6, "disagree": 0}, "on_each_pair's_order": {"agree": 13, "disagree": 0, "too_close_to_tell": 2}, "mean_difference": -0.133, "mean_absolute_difference_as_percent_of_the_mean_size": 7.8, "mean_absolute_difference_in_changes_between_members_as_percent_of_their_mean_size": 68.0}, "BEEF-vdW against rev-vdW-DF2": {"on_each_member's_sign": {"agree": 6, "disagree": 0}, "on_each_pair's_order": {"agree": 11, "disagree": 2, "too_close_to_tell": 2}, "mean_difference": 0.697, "mean_absolute_difference_as_percent_of_the_mean_size": 24.1, "mean_absolute_difference_in_changes_between_members_as_percent_of_their_mean_size": 66.0}}}, {"quantity": "the change of work function, in eV", "methods_and_checks": ["Plane-wave PAW DFT in VASP 6.6.1, at 0 K with no vibrations. rev-vdW-DF2 relaxed the structures, and r²SCAN+rVV10, optB88-vdW and BEEF-vdW are single points on those. These calculations missed our marks against measured monolayers, as their changes of work function are off by 69 to 87%, mostly too negative, and their energies are unchecked. A second, harder search of 55 random layers found a packing over 0.1 eV lower for 3 of them, by up to 0.3 eV (16%). It moved their changes of work function, which depend strongly on the packing, by about 0.14 eV (12%) on average, and by up to 1.6 eV."], "members": [{"member": "R = butyl", "rev-vdW-DF2": -1.02, "r²SCAN+rVV10": -1.06, "optB88-vdW": -0.98, "BEEF-vdW": -0.93}, {"member": "R = phenyl", "note": "A ring has leant over, and binds the metal through its own carbons, so its values are unlike an upright layer's, which in BEEF-vdW is often the lower.", "rev-vdW-DF2": -1.03, "r²SCAN+rVV10": -1.08, "optB88-vdW": -0.99, "BEEF-vdW": -0.91}, {"member": "R = octyl", "rev-vdW-DF2": -1.06, "r²SCAN+rVV10": -1.11, "optB88-vdW": -1.02, "BEEF-vdW": -0.96}, {"member": "R = 1H,1H,2H,2H-perfluorodecyl", "rev-vdW-DF2": 0.97, "r²SCAN+rVV10": 0.96, "optB88-vdW": 1.02, "BEEF-vdW": 1.08}, {"member": "R = dodecyl", "rev-vdW-DF2": -1.06, "r²SCAN+rVV10": -1.1, "optB88-vdW": -1.03, "BEEF-vdW": -0.97}, {"member": "R = octadecyl", "rev-vdW-DF2": -1.12, "r²SCAN+rVV10": -1.17, "optB88-vdW": -1.08, "BEEF-vdW": -1.03}], "agreement": {"margin": 0.3, "all methods": {"on_each_member's_sign": {"agree": 6, "disagree": 0}, "on_each_pair's_order": {"agree": 5, "disagree": 0, "too_close_to_tell": 10}}, "r²SCAN+rVV10 against rev-vdW-DF2": {"on_each_member's_sign": {"agree": 6, "disagree": 0}, "on_each_pair's_order": {"agree": 5, "disagree": 0, "too_close_to_tell": 10}, "mean_difference": -0.04, "mean_absolute_difference_as_percent_of_the_mean_size": 3.8, "mean_absolute_difference_in_changes_between_members_as_percent_of_their_mean_size": 2.3}, "optB88-vdW against rev-vdW-DF2": {"on_each_member's_sign": {"agree": 6, "disagree": 0}, "on_each_pair's_order": {"agree": 5, "disagree": 0, "too_close_to_tell": 10}, "mean_difference": 0.04, "mean_absolute_difference_as_percent_of_the_mean_size": 3.8, "mean_absolute_difference_in_changes_between_members_as_percent_of_their_mean_size": 0.9}, "BEEF-vdW against rev-vdW-DF2": {"on_each_member's_sign": {"agree": 6, "disagree": 0}, "on_each_pair's_order": {"agree": 5, "disagree": 0, "too_close_to_tell": 10}, "mean_difference": 0.1, "mean_absolute_difference_as_percent_of_the_mean_size": 9.6, "mean_absolute_difference_in_changes_between_members_as_percent_of_their_mean_size": 2.1}}}]}